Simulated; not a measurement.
{"formula": "Ba3B2S6", "space_group": "C2/c", "property": "lattice thermal conductivity", "of": {"temperature_K": 300}, "method": {"name": "the phonons' Boltzmann equation with three-phonon, four-phonon and isotope scattering, and wave-like tunnelling between branches, on forces from r²SCAN+rVV10", "program": "The DFT code, phono3py 4.13 and FourPhonon 1.3, with our own scripts for the force constants", "known_error": "In our test of r²SCAN near 300 K on 44 crystals that are bonded in three dimensions, it lay typically 13% above single crystals' measured values and 50% above polycrystals', and one in ten was off by a factor of 2."}, "notes": ["The crystal is taken as perfectly ordered, and any mixing of its elements on one kind of site, as in a solid solution, would usually lower the conductivity, and greatly if their masses differ widely.", "The conductivity is a mean over directions, for the perfect lattice as it is at 0 K, whether or not that survives to this temperature.", "The force constants were fitted to the forces in 70 randomly displaced supercells, with Born charges found by perturbation theory with r²SCAN.", "The strongest bonds set the cubic forces' share, which says little of a loosely held atom.", "The carriers' medians are weighted by the heat that each mode carries, and that of the free path needn't be the product of the other two. These medians follow whichever modes still carry the heat, so more scattering can raise them.", "Branches are counted from the lowest at each wavevector.", "The phonons' mesh has 270 wavevectors, and a listed mode's share of the heat is that of all its equivalent wavevectors together. The modes nearest Γ also stand for the longer waves that the mesh misses, so their shares, and those of the lowest frequencies, depend on the mesh.", "Tunnelling between branches is in the conductivity, and is left out of the shares of the heat and of the medians.", "An element's sites are numbered in the order in which the structure lists them.", "Wavevectors q are in the reciprocal axes of the conventional cell.", "The remaining notes are on the crystal's structure and ground state.", "The gap in r²SCAN+rVV10 is typically 20 to 30% too narrow, by our tests."], "values": {"conductivity_W_per_m_K": 1.7, "conductivity_by_axis_W_per_m_K": {"a": 1.9, "b": 1.8, "c": 1.5}, "isotopically_pure_conductivity_W_per_m_K": 1.8, "conductivity_in_100_nm_grains_W_per_m_K": 1.3, "conductivity_by_axis_within_one_100_nm_grain_W_per_m_K": {"a": 1.5, "b": 1.2, "c": 1.0}, "frequency_below_which_heat_is_carried_in_100_nm_grains_cm-1": {"50%": 48, "90%": 99}, "percent_of_heat_by_the_lowest_three_branches_in_100_nm_grains": 47, "lattice_thermal_diffusivity_mm2_per_s": 1.3, "isochoric_heat_capacity_MJ_per_m3_K": 1.33, "heat_carriers": {"median_free_path_nm": 27, "median_speed_km_per_s": 2.1, "median_lifetime_ps": 11, "percent_of_heat_capacity_that_carries_half_the_heat": 0.85}, "frequency_below_which_heat_is_carried_cm-1": {"50%": 40, "90%": 91}, "percent_of_heat_by_frequency_cm-1": {"0 to 20": 14, "20 to 40": 35, "40 to 60": 25, "60 to 80": 11, "80 to 100": 7, "100 to 120": 3, "over 120": 3}, "percent_of_heat_by_branch": {"1": 14, "2": 27, "3": 17, "4": 7, "5": 8, "6": 2, "7 to 66": 24}, "modes_that_carry_the_most_heat": [{"branch": 2, "at": "q = (0, 0, 1/3)", "equivalent_wavevectors": 2, "frequency_cm-1": 17, "speed_km_per_s": 2.4, "lifetime_ps": 140, "percent_of_heat": 5.9}, {"branch": 3, "at": "q = (0, 1/9, 0)", "equivalent_wavevectors": 2, "frequency_cm-1": 22, "speed_km_per_s": 4.0, "lifetime_ps": 69, "percent_of_heat": 5.7}, {"branch": 2, "at": "q = (1/5, 1/9, 0)", "equivalent_wavevectors": 4, "frequency_cm-1": 21, "speed_km_per_s": 2.4, "lifetime_ps": 54, "percent_of_heat": 3.2}, {"branch": 3, "at": "q = (1/5, 0, 0)", "equivalent_wavevectors": 2, "frequency_cm-1": 26, "speed_km_per_s": 4.1, "lifetime_ps": 28, "percent_of_heat": 2.9}, {"branch": 2, "at": "q = (0, 1/9, 1/3)", "equivalent_wavevectors": 4, "frequency_cm-1": 22, "speed_km_per_s": 2.5, "lifetime_ps": 35, "percent_of_heat": 2.4}, {"branch": 2, "at": "q = (1/5, 0, 0)", "equivalent_wavevectors": 2, "frequency_cm-1": 15, "speed_km_per_s": 2.4, "lifetime_ps": 62, "percent_of_heat": 2.1}, {"branch": 3, "at": "q = (1/5, 1/9, 0)", "equivalent_wavevectors": 4, "frequency_cm-1": 34, "speed_km_per_s": 3.8, "lifetime_ps": 13, "percent_of_heat": 1.9}, {"branch": 5, "at": "q = (1/5, 1/9, −1/3)", "equivalent_wavevectors": 4, "frequency_cm-1": 43, "speed_km_per_s": 3.3, "lifetime_ps": 15, "percent_of_heat": 1.7}], "heat_capacity_weighted_anharmonic_linewidth_percent_of_frequency": 2.2, "cubic_forces_at_classical_thermal_displacements_percent_of_harmonic": 17, "four_phonon_percent_of_heat_carrying_phonons_scattering": 7, "tunnelling_percent_of_conductivity": 9}, "structure": {"cell": {"a": 10.738, "b": 6.823, "c": 16.043, "beta": 100.79}, "sites": [["Ba", "4e", 0, 0.0179, 0.25], ["Ba", "8f", 0.1631, 0.4867, 0.5872], ["B", "8f", 0.1382, 0.3989, 0.8652], ["S", "8f", 0.0774, 0.2087, 0.9286], ["S", "8f", 0.1117, 0.3451, 0.3909], ["S", "8f", 0.2192, 0.316, 0.7818]], "relaxed_in": "r²SCAN+rVV10", "starting_structure": "a guess, made by putting other elements into another crystal's structure, and relaxing or resizing it with learned potentials"}, "ground_state": {"method": "r²SCAN+rVV10", "program": "dft", "energy_above_hull_meV_per_atom": 11, "magnetic_order": "none"}, "notes_on_the_results": {"notes": ["The conductivity would be 7% higher without four-phonon scattering, and unchanged in the relaxation-time approximation.", "Our own correction for the longest sound waves, which phono3py's mesh samples poorly, gives 14% of the conductivity.", "The grains' walls are taken to scatter every phonon. The conductivity in grains includes 0.15 W/(m K) of tunnelling, which was calculated again with the walls' scattering added to the modes' widths. The values by axis within one grain include tunnelling.", "Tunnelling isn't calculated again for the mean values without four-phonon scattering and with one isotope of each element, but is held at 0.15 W/(m K).", "By the fitted force constants, the lowest optical mode at Γ is 40 cm⁻¹, moving the atoms mostly along b, with 64% of its kinetic energy on Ba (34% on Ba2 and 30% on Ba1) and 32% on S (14% on S3); and the lowest mode of the waves that double the cell, at q = (0, 0, 1/2), is 24 cm⁻¹, with 66% of its kinetic energy on Ba (41% on Ba2 and 25% on Ba1) and 31% on S (12% on S3). Under 40 cm⁻¹ the fit can be off by tens of cm⁻¹, and can hide a weak instability. A mode can be low because its atoms are heavy, so these shares needn't show which atom is held most loosely.", "A separate calculation of its harmonic spectrum, by frozen waves, found no imaginary mode at its own wavevectors."]}, "run_times": {"this_property": ["Drawing of randomly displaced supercells: 2 s on 4 vCPUs (Intel Xeon).", "r²SCAN+rVV10 single point, 74 runs: from 8 s (110 atoms, 2 k-points) to 40 s (110 atoms, 8 k-points) on 16 vCPUs, summing to 21 min.", "r²SCAN DFPT permittivity and Born charges with their ground state (22 atoms, 30 k-points, further k-points of its own for the field's response): 29 s on 16 vCPUs (AMD EPYC).", "phono3py and FourPhonon, phonon Boltzmann transport with three-phonon scattering and randomly sampled four-phonon processes, after a fit of force constants to given forces (22 atoms, 270 three-phonon q-points): 7.2 min on 16 vCPUs (AMD EPYC).", "Together these used 7.6 vCPU-hours."]}}